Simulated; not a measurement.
{"formula": "Rb2Li14Hf3O14", "space_group": "Immm", "property": "Bader charges", "method": {"name": "r²SCAN, with Bader's analysis of the density", "program": "our DFT code", "known_error": "In our tests on over 100 crystals, our DFT code's and VASP's mean charges of an element differed by 0.01 e in the median, and by about 0.3 e at most, in perchlorates, where our DFT code's match a calculation with all the electrons."}, "notes": ["Sites are numbered by element in the order of the structure's list, and are given only where an element's atoms differ by 0.05 e or more.", "A Bader charge is not an oxidation state: in a salt it's usually smaller, and in an alloy it also counts how the atoms share the space.", "Our own script averages the atoms' charges, and gives any maximum of the density on a bond between two like atoms of a non-metal or metalloid to those atoms.", "The values leave out spin–orbit coupling.", "The remaining notes are on the crystal's structure and ground state.", "The gap in r²SCAN is typically 20 to 30% too narrow, by our tests."], "structure": {"cell": {"a": 7.253, "b": 7.749, "c": 12.483}, "sites": [["Rb", "4e", 0.2719, 0, 0], ["Li", "4g", 0, 0.3445, 0], ["Li", "8l", 0, 0.3575, 0.2698], ["Li", "16o", 0.2272, 0.3412, 0.1357], ["Hf", "2c", 0.5, 0.5, 0], ["Hf", "4i", 0, 0, 0.2298], ["O", "4f", 0.2133, 0.5, 0], ["O", "8l", 0, 0.1787, 0.3727], ["O", "8l", 0, 0.2089, 0.1315], ["O", "8m", 0.2849, 0, 0.2461]], "relaxed_in": "r²SCAN", "starting_structure": "a guess, made by putting other elements into another crystal's structure, and relaxing or resizing it with learned potentials"}, "values": {"mean_charges_e": {"Rb": 0.82, "Li": 0.88, "Hf": 2.63, "O": -1.56}, "charges_of_unlike_sites_e": {"O1": -1.59, "O2": -1.53, "O3": -1.55, "O4": -1.58}, "mean_basin_volumes_Å3": {"Rb": 24.1, "Li": 2.9, "Hf": 10.1, "O": 16.5}}, "ground_state": {"method": "r²SCAN", "program": "our DFT code", "energy_above_hull_meV_per_atom": 0, "magnetic_order": "none"}, "run_times": {"this_property": ["Our DFT code, r²SCAN single point with Bader charges (33 atoms, 5×5×5 k-mesh): 7 s on 16 vCPUs (AMD EPYC)."]}}